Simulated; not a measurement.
{"subject": "Segregation of P to the (21-31) twin boundary of Ru (hcp)", "series": ["Guests at the (21-31) twin boundary of Ru (hcp), in which the guest changes", "P at the grain boundaries of Ru (hcp), in which the boundary changes", "P at the (21-31) twin boundary of hcp metals, in which the host changes"], "method": "Plane-wave PAW r²SCAN, at a cutoff of 450 eV, with no spin–orbit coupling, zero-point energy or entropy. The periodic cell has 168 sites and one guest for every 0.93 nm² of the boundary, 8.9 Å from its images. Its size is fixed, and its second boundary, whose atoms are held, is 12.4 Å away. The learned potential PET-MAD proposed forms at the boundary from 80 starts. r²SCAN relaxed 6 of those forms, mostly the likeliest to be lowest. The perfect crystal, in a cell of 96 sites, was searched likewise. The starts had the guest both on sites and in holes, and an atom that it replaces goes to the perfect crystal. A guest beside a vacancy wasn't tried, and a large one may lie lower there. Relaxations ran to 0.015 eV/Å, looser than the program's default, on 4 k-points with a Gaussian smearing of 0.25 eV. Each energy is a single point on 25 k-points, at a smearing of 0.15 eV, with a search for lower electronic states, extrapolated to no smearing. In those the program solves a few k-points and interpolates to the rest, which isn't its default, and the search's trials take a coarser mesh. The other cells' meshes are about as dense. The other methods are such single points on r²SCAN's lowest structures, scaled to their own volume of Ru: PBEsol (360 eV, lengths × 0.9954) and RPBE (360 eV, lengths × 1.0116). Neighbours are an element's atoms up to 1.25 times as far as its nearest. A segregation energy is a form's energy less that of the guest's lowest form in the perfect crystal, so a negative one means that the boundary binds it. Whether the guest would dissolve or precipitate isn't tested.", "known_errors": "In our tests on 14 cases in metals, twice the area moved the lowest segregation energy by 0.04 eV on average (6% of the mean size, and at most 0.20 eV), and the change in the work of separation by 0.05 eV on average (5% of the mean size, and at most 0.39 eV). Harder searches on other potentials found a form over 0.05 eV lower, in the bulk or at the boundary, in none of 40 random cases, and on the faces in 1 of 40.", "lab_check": "This sort missed its lab check, of segregation energies in metals. Differences between guests' enthalpies in one metal were off by 0.43 eV, or 139% of their measured size. The median of three of our higher-energy boundaries stood for a polycrystal. Ours is the lowest site's energy at 0 K, while a measurement is made hot, and averages over many sites.", "clean_boundary": {"method": "r²SCAN", "crystal": "hcp", "disorientation_deg": 31.92, "energy_J_m2": 1.965, "excess_volume_A": 0.3, "work_of_separation_J_m2": 5.08, "roomiest_hole_radius_A": 2.09, "roomiest_hole_radius_in_the_bulk_A": 1.89, "repeat_in_coincidence_cells": 1, "found_by": "A search of 1,665 trials on interatomic potentials, ranked by the learned PET-MAD, varied the grains' slide, the boundary's number of atoms and its repeat, at the crystal's composition. r²SCAN relaxed the lowest candidates, and this is the lowest of those that ended soundly, or the simplest that ties with it."}, "in_the_perfect_crystal": [{"form": "in place of Ru", "r²SCAN": {"site_without_the_guest": {"neighbours": "12 Ru at a mean 2.67 Å", "Voronoi_volume_A3": 13.5}, "guest_to_neighbours_A": {"Ru": [2.63, 2.63, 2.63, 2.63, 2.64, 2.64, 2.71, 2.71, 2.72, 2.72, 2.73, 2.73]}, "guest_Voronoi_volume_A3": 13.5, "largest_move_of_the_host_A": 0.02, "guest_Bader_charge_e": -0.37}}], "at_the_boundary": [{"form": "interstitial, 0.4 Å from the plane", "such_places_per_nm2": 3.21, "r²SCAN": {"nearest_site_of_the_clean_cell_A": 2.02, "guest_to_neighbours_A": {"Ru": [2.19, 2.24, 2.25, 2.33, 2.36, 2.42, 2.66, 2.66]}, "guest_Voronoi_volume_A3": 11.7, "largest_move_of_the_host_A": 0.17, "guest_Bader_charge_e": -0.13, "segregation_energy_eV": -2.0}}, {"form": "interstitial, on the plane", "such_places_per_nm2": 3.21, "r²SCAN": {"nearest_site_of_the_clean_cell_A": 1.95, "guest_to_neighbours_A": {"Ru": [2.22, 2.23, 2.28, 2.32, 2.34, 2.39, 2.45]}, "guest_Voronoi_volume_A3": 11.4, "largest_move_of_the_host_A": 0.29, "guest_Bader_charge_e": -0.19, "segregation_energy_eV": -2.0}}, {"form": "in place of Ru, 1.3 Å from the plane", "such_places_per_nm2": 3.21, "r²SCAN": {"site_without_the_guest": {"neighbours": "10 Ru at a mean 2.61 Å", "Voronoi_volume_A3": 13.8}, "guest_to_neighbours_A": {"Ru": [2.29, 2.38, 2.48, 2.51, 2.53, 2.55, 2.61, 2.63, 2.75]}, "guest_Voronoi_volume_A3": 12.9, "largest_move_of_the_host_A": 0.29, "guest_Bader_charge_e": -0.3, "segregation_energy_eV": -1.84}}, {"form": "in place of Ru, 0.9 Å from the plane", "such_places_per_nm2": 3.21, "r²SCAN": {"site_without_the_guest": {"neighbours": "10 Ru at a mean 2.63 Å", "Voronoi_volume_A3": 14.2}, "guest_to_neighbours_A": {"Ru": [2.33, 2.41, 2.45, 2.46, 2.51, 2.58, 2.6, 2.8, 2.81]}, "guest_Voronoi_volume_A3": 13.1, "largest_move_of_the_host_A": 0.23, "guest_Bader_charge_e": -0.3, "segregation_energy_eV": -1.84}}, {"form": "in place of Ru, 1.4 Å from the plane", "such_places_per_nm2": 3.21, "r²SCAN": {"site_without_the_guest": {"neighbours": "10 Ru at a mean 2.61 Å", "Voronoi_volume_A3": 13.9}, "guest_to_neighbours_A": {"Ru": [2.36, 2.52, 2.52, 2.52, 2.53, 2.53, 2.58, 2.59, 2.62, 2.79]}, "guest_Voronoi_volume_A3": 12.8, "largest_move_of_the_host_A": 0.24, "guest_Bader_charge_e": -0.36, "segregation_energy_eV": -1.36}}, {"form": "in place of Ru, 0.6 Å from the plane (the roomiest site)", "such_places_per_nm2": 3.21, "r²SCAN": {"site_without_the_guest": {"neighbours": "10 Ru at a mean 2.72 Å", "Voronoi_volume_A3": 15.6}, "guest_to_neighbours_A": {"Ru": [2.39, 2.45, 2.53, 2.58, 2.62, 2.63, 2.71, 2.83]}, "guest_Voronoi_volume_A3": 14.9, "largest_move_of_the_host_A": 0.13, "guest_Bader_charge_e": -0.3, "segregation_energy_eV": -1.26}}], "lowest_form": {"segregation_energy_eV": {"r²SCAN": -2.0, "PBEsol": -2.02, "RPBE": -1.95}, "agreement": "The methods agree on the sign. In r²SCAN, PBEsol and RPBE the boundary binds the guest. They span 0.07 eV, or 3% of the largest."}, "cohesion": {"method": "The cell is parted at the weakest cut that was found for the clean boundary (others may be as weak) by 13 Å of vacuum, with a dipole correction, and relaxed. The change in the work of separation is the guest's energy on the faces less that in its lowest form at the boundary (Rice and Wang's measure), so a positive one strengthens it and a negative one embrittles it. This is ideal brittle parting, with no plasticity, and it matters only as far as the guest gathers there. r²SCAN relaxed 4 of the potential's forms on the faces.", "lab_check": "This sort passed its lab check, of the sign of a guest's effect on cohesion in metals. Most of those measurements are loose, and the size of the change is unchecked.", "doubts": ["Some of these results are doubtful; see the notes after them."], "with_the_guest_in_its_lowest_form_on_or_just_under_either_face": {"form": "added, 0.5 Å beyond the outermost plane of a face", "r²SCAN": {"guest_to_neighbours_A": {"Ru": [2.35, 2.44, 2.49, 2.51, 2.52, 2.62]}, "largest_move_of_the_host_A": 0.11, "guest_Bader_charge_e": -0.39, "change_in_work_function_eV": 0.13, "segregation_energy_eV": -3.35}, "change_in_work_of_separation_eV_per_guest": {"r²SCAN": -1.35, "PBEsol": -1.24, "RPBE": -1.14}, "at_this_coverage": {"r²SCAN": {"J_m2": -0.23, "percent_of_the_clean_work": -4.6}}, "agreement": "The methods agree on the sign. In r²SCAN, PBEsol and RPBE it lowers the work of separation of the boundary. They span 0.21 eV, or 16% of the largest."}, "with_the_guest_left_where_that_cut_finds_it": {"form": "added, 0.6 Å beyond the outermost plane of a face", "r²SCAN": {"guest_to_neighbours_A": {"Ru": [2.34, 2.4, 2.45, 2.49, 2.54]}, "largest_move_of_the_host_A": 0.16, "guest_Bader_charge_e": -0.38, "change_in_work_function_eV": 0.15, "segregation_energy_eV": -3.24}, "change_in_work_of_separation_eV_per_guest": {"r²SCAN": -1.23, "PBEsol": -1.13, "RPBE": -1.11}, "at_this_coverage": {"r²SCAN": {"J_m2": -0.21, "percent_of_the_clean_work": -4.2}}, "agreement": "The methods agree on the sign. In r²SCAN, PBEsol and RPBE it lowers the work of this parting, which isn't the easiest. They span 0.12 eV, or 10% of the largest."}, "notes_on_the_results": {"doubts": ["In r²SCAN, on the faces, the cell without the guest is magnetic, which may be an artefact."]}}, "structure": {"about": "The lowest form at the boundary, relaxed in r²SCAN, in Å, from the guest outwards. The boundary is normal to z.", "cell": [[8.669, 6.17, 0.0], [-6.474, 6.17, 0.0], [0.0, 0.0, 24.867]], "atoms": "P 0.00 0.00 0.00; Ru -0.28 -0.22 2.16; Ru 0.22 -1.07 -1.96; Ru 1.71 1.02 -1.06; Ru -1.41 1.75 0.60; Ru -0.87 -2.18 0.20; Ru -0.87 1.35 -1.81; Ru 1.25 1.96 1.29; Ru 2.31 -0.49 1.24; Ru -2.78 -0.48 1.19; Ru 1.85 -2.66 -0.65; Ru 0.86 -2.61 2.17; Ru -2.35 -0.81 -2.51; Ru 0.41 3.52 -0.64; Ru -3.44 1.02 -0.98; Ru 0.95 0.89 -3.58; Ru 2.74 -0.82 -2.54; Ru -2.04 1.46 3.12; Ru -1.69 -2.31 2.87; Ru 3.72 1.65 0.52; Ru 0.50 1.76 3.78; Ru -3.22 -2.66 -0.63; Ru -0.58 3.63 2.13; Ru 1.60 -0.65 3.91; Ru -1.29 -3.17 -2.56; Ru -3.85 1.92 1.30; Ru 3.02 1.47 3.09; Ru 0.12 -4.57 0.53; Ru 2.33 3.00 -2.62; Ru -0.53 -1.25 -4.41; Ru 1.26 -2.94 -3.36; Ru 4.20 -1.99 0.14; Ru -0.19 3.27 -3.35; Ru -1.61 1.17 -4.25; Ru 4.22 1.32 -1.77; Ru -0.94 -0.35 4.69; Ru -2.72 2.98 -2.60; Ru 2.78 4.12 0.17; Ru 3.36 -2.30 2.89; Ru -2.38 -4.26 1.29; Ru 1.94 3.86 2.88; Ru 0.57 -4.87 -1.76; Ru 4.79 -0.18 2.03; Ru -3.45 -0.64 3.89; Ru -4.85 -1.03 -1.80; Ru -4.20 -2.58 2.12; Ru 0.13 -2.75 4.76; Ru -4.11 0.87 -3.57; Ru 2.01 -0.95 -5.11; Ru 3.44 1.18 -4.26; Ru -2.01 -5.17 -0.99; Ru 5.25 -1.03 -1.82; Ru -0.60 -4.70 3.10; Ru -5.30 -0.20 2.03; Ru -3.80 -2.90 -3.32; Ru 0.88 5.67 1.21; Ru -1.28 3.42 4.75; Ru -3.04 -0.95 -5.10; Ru 1.28 5.36 -2.49; Ru 0.19 0.69 -6.13; Ru 1.64 2.83 -5.23; Ru -4.55 1.76 3.79; Ru 4.12 -0.35 4.61; Ru 2.32 1.30 5.64; Ru -2.74 1.30 5.66; Ru 4.53 -1.24 -4.39; Ru -2.39 -2.46 5.48; Ru -1.98 -3.34 -5.23; Ru -0.18 -4.99 -4.24; Ru -0.21 1.61 6.35; Ru 2.67 -2.46 5.48; Ru 0.88 -0.81 6.52; Ru 1.24 3.72 5.48; Ru 0.54 -3.06 -5.98; Ru -0.88 3.11 -5.97; Ru -3.41 2.82 -5.23; Ru 5.55 1.76 3.78; Ru 3.76 3.42 4.75; Ru 5.99 0.88 -3.58; Ru -5.56 -1.24 -4.37; Ru -1.26 -1.42 -7.00; Ru -2.34 1.00 -6.84; Ru 0.59 5.22 -5.10; Ru 2.71 1.00 -6.83; Ru -1.65 -0.52 7.25; Ru -5.97 -0.35 4.61; Ru -1.31 -4.87 5.64; Ru 6.65 -0.64 3.88; Ru -4.18 -0.81 6.50; Ru -4.85 0.69 -6.12; Ru 1.26 -1.13 -7.71; Ru 4.16 3.11 -5.97; Ru -0.60 -2.92 7.38; Ru 3.40 -0.52 7.25; Ru 3.78 -1.42 -6.99; Ru 5.24 0.69 -6.12; Ru 4.84 1.61 6.35; Ru -2.02 3.26 7.38; Ru 0.90 2.65 -7.86; Ru -5.26 1.61 6.35; Ru 1.60 1.13 8.21; Ru 3.02 3.26 7.37; Ru -0.91 -5.17 -6.83; Ru -3.79 -1.13 -7.71; Ru -0.53 0.53 -8.69; Ru 1.94 -2.62 8.09; Ru 2.36 4.75 -6.99; Ru 5.92 -0.81 6.50; Ru 0.51 3.55 8.09; Ru 2.32 -3.52 -7.86; Ru -3.45 1.13 8.21; Ru -2.72 -3.52 -7.85; Ru -3.11 -2.62 8.09; Ru -0.95 1.43 8.90; Ru -0.20 -3.24 -8.59; Ru 0.19 -0.95 9.15; Ru -0.17 5.04 -7.71; Ru -1.63 2.93 -8.59; Ru 1.99 0.82 -9.37; Ru 3.42 2.93 -8.59; Ru 4.51 0.53 -8.69; Ru -2.02 -5.04 8.21; Ru -6.70 -0.53 7.25; Ru -3.06 0.82 -9.37; Ru 4.10 1.43 8.89; Ru -1.98 -1.57 -9.59; Ru 0.47 -4.74 8.90; Ru -2.33 -0.67 9.88; Ru 3.07 -1.57 -9.59; Ru 2.72 -0.66 9.87; Ru -5.58 0.53 -8.69; Ru -4.86 -0.95 9.14; Ru 0.54 -1.31 -10.33; Ru -1.29 -3.05 9.97; Ru 5.24 -0.95 9.14; Ru 2.33 3.12 9.97; Ru 0.21 2.48 -10.44; Ru 1.65 4.60 -9.58; Ru 0.87 1.02 10.69; Ru -2.71 3.12 9.97; Ru -1.63 -5.35 -9.37; Ru 1.22 -2.82 10.63; Ru -0.20 3.35 10.63; Ru 1.64 -3.69 -10.44; Ru -1.27 0.37 -11.15; Ru -4.51 -1.31 -10.33; Ru 1.29 5.51 9.87; Ru -4.18 1.02 10.69; Ru -3.41 -3.69 -10.44; Ru -1.59 1.31 11.46; Ru -3.83 -2.82 10.63; Ru 3.78 0.37 -11.15; Ru -0.93 -3.39 -11.24; Ru 5.59 -1.31 -10.33; Ru -2.36 2.78 -11.24; Ru -0.45 -1.21 11.81; Ru 2.69 2.78 -11.24; Ru 1.31 0.62 -11.92; Ru 3.46 1.31 11.46; Ru 5.91 1.02 10.69; Ru -0.16 -4.86 11.46; Ru -3.74 0.62 -11.92; Ru 2.24 -1.83 -12.27; Ru -2.81 -1.83 -12.27; Ru 4.60 -1.21 11.81; Ru -6.32 0.37 -11.15; Ru 0.81 4.34 -12.27; Ru -5.50 -1.21 11.81; Ru 6.35 0.62 -11.92"}, "run_times": ["relaxations with the learned potential PET-MAD, which propose the guest's sites, 3 runs (96 to 168 atoms): 161 to 433 s each on 16 vCPUs (AMD EPYC, Intel Xeon).", "r²SCAN relaxation, 3 runs (96 to 97 atoms): 79 to 224 s each on 8 vCPUs (AMD EPYC).", "r²SCAN single point, with a search for lower electronic states, in the DFT code, 2 runs (96 atoms): 659 to 805 s each on 8 vCPUs (AMD EPYC).", "PBEsol stresses of the perfect crystal, for its lattice, in the DFT code (2 atoms): 13 s on 16 vCPUs (AMD EPYC).", "PBEsol single point, with a search for lower electronic states, in the DFT code, 2 runs (96 atoms): 295 to 418 s each on 8 vCPUs (AMD EPYC).", "RPBE stresses of the perfect crystal, for its lattice, in the DFT code (2 atoms): 13 s on 16 vCPUs (AMD EPYC).", "RPBE single point, with a search for lower electronic states, in the DFT code, 2 runs (96 atoms): 255 to 379 s each on 8 vCPUs (AMD EPYC).", "r²SCAN relaxation, 8 runs (168 to 169 atoms): 267 to 1,219 s each on 16 vCPUs (AMD EPYC, AMD EPYC 9755, Intel Xeon).", "r²SCAN single point, with a search for lower electronic states, in the DFT code, 7 runs (168 to 169 atoms): 1,562 to 3,912 s each on 16 vCPUs (AMD EPYC, Intel Xeon).", "PBEsol single point, with a search for lower electronic states, in the DFT code, 2 runs (168 to 169 atoms): 880 to 2,041 s each on 16 vCPUs (AMD EPYC, Intel Xeon).", "RPBE single point, with a search for lower electronic states, in the DFT code, 2 runs (168 to 169 atoms): 843 to 891 s each on 16 vCPUs (AMD EPYC).", "r²SCAN relaxation, 2 runs (168 atoms): 35 to 38 s each on one H200.", "r²SCAN relaxation, in which at least one calculation stopped for want of memory, 5 runs: 397 to 4,142 s each on 16 vCPUs (AMD EPYC, Intel Xeon).", "r²SCAN relaxation, 4 runs (168 to 169 atoms): 1,587 to 2,796 s each on 32 vCPUs (AMD EPYC, Intel Xeon).", "r²SCAN relaxation, 5 runs (167 to 169 atoms): 37 to 84 s each on one H100.", "r²SCAN single point, with a search for lower electronic states, in the DFT code, 2 runs (168 atoms): 192 to 239 s each on one H200.", "r²SCAN single point, with a search for lower electronic states, in the DFT code, 6 runs (168 to 169 atoms): 190 to 324 s each on one H100.", "PBEsol single point, with a search for lower electronic states, in the DFT code, 2 runs (169 atoms): 41 to 47 s each on one H100.", "PBEsol single point, with a search for lower electronic states, in the DFT code (168 atoms): 38 s on one H200.", "RPBE single point, with a search for lower electronic states, in the DFT code, 2 runs (169 atoms): 50 to 120 s each on one H100.", "RPBE single point, with a search for lower electronic states, in the DFT code (168 atoms): 48 s on one H200."]}